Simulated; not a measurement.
{"formula": "MoO(AsF6)F3", "space_group": "P2_1/c", "property": "Bader charges", "method": {"name": "r²SCAN+rVV10, with Bader's analysis of the density", "program": "our DFT code", "known_error": "In our tests on over 100 crystals, our DFT code's and VASP's mean charges of an element differed by 0.01 e in the median, and by about 0.3 e at most, in perchlorates, where our DFT code's match a calculation with all the electrons."}, "notes": ["Sites are numbered by element in the order of the structure's list, and are given only where an element's atoms differ by 0.05 e or more.", "A Bader charge is not an oxidation state: in a salt it's usually smaller, and in an alloy it also counts how the atoms share the space.", "Our own script averages the atoms' charges, and gives any maximum of the density on a bond between two like atoms of a non-metal or metalloid to those atoms.", "The remaining notes are on the crystal's structure and ground state.", "In a wide-gap oxide of Ti, V, Nb, Ta, Mo or W, the gap in r²SCAN+rVV10 is typically 0 to 15% below the measured edge of absorption, by our tests."], "structure": {"cell": {"a": 7.089, "b": 9.907, "c": 11.312, "beta": 126.25}, "sites": [["Mo", "4e", 0.0223, 0.1849, 0.1647], ["As", "4e", 0.3931, 0.0102, 0.6897], ["O", "4e", 0.2434, 0.746, 0.4196], ["F", "4e", 0.0133, 0.5134, 0.2979], ["F", "4e", 0.0325, 0.142, 0.0118], ["F", "4e", 0.173, 0.2507, 0.3496], ["F", "4e", 0.1683, 0.1391, 0.6498], ["F", "4e", 0.1918, 0.6111, 0.1505], ["F", "4e", 0.2826, 0.0179, 0.5089], ["F", "4e", 0.4039, 0.115, 0.2793], ["F", "4e", 0.4182, 0.6385, 0.7718], ["F", "4e", 0.4917, 0.0088, 0.8691]], "relaxed_in": "r²SCAN+rVV10", "starting_structure": "a guess, made by putting other elements into another crystal's structure, and relaxing or resizing it with learned potentials"}, "values": {"mean_charges_e": {"Mo": 3.02, "As": 3.26, "O": -0.62, "F": -0.63}, "charges_of_unlike_sites_e": {"F1": -0.53, "F2": -0.54, "F3": -0.53, "F4": -0.7, "F5": -0.67, "F6": -0.66, "F7": -0.72, "F8": -0.66, "F9": -0.66}, "mean_basin_volumes_Å3": {"Mo": 8.9, "As": 5.1, "O": 17.0, "F": 14.2}}, "ground_state": {"method": "r²SCAN+rVV10", "program": "our DFT code", "energy_above_hull_meV_per_atom": 0, "magnetic_order": "none"}, "run_times": {"this_property": ["Our DFT code, r²SCAN+rVV10 single point with Bader charges (48 atoms, 72 k-points): 63 s on 16 vCPUs (Intel Xeon)."]}}